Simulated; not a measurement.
{"series": "Thermal ALD on tetragonal MoSi₂(112) from Mo(PF3)6", "what_changes": "the co-reactant", "about": "These values are gathered from the members' own records, and the series may have further members that aren't given here. A pair of members is compared in the methods that have both. The methods disagree on it if two put it in opposite orders, each by more than any stated margin, and it's otherwise too close to tell if one is within that margin. Signs are counted likewise. A percentage is null where the mean size is within the margin. Agreement between methods doesn't show that they're right.", "quantities": [{"quantity": "the width of the film's window of self-limited growth up to 400 °C, in K (25 for each temperature in it)", "methods_and_checks": ["Our own mean-field simulations of thermal ALD on one face of the film, every 25 °C from 50 to 650 °C, with rate constants from plane-wave DFT: rev-vdW-DF2's structures and vibrations, and each functional's single points. Doses are 10 Pa of the precursor for 2 s and 100 Pa of each co-reactant for 10 s. optB88-vdW is close kin to rev-vdW-DF2, and RPBE has no dispersion, which can give a molecule a false barrier to landing. The model has only the film's own surface and buries free carbon only where a quantity says so, so it can miss the decomposition that ends a real window. It assumes that by-products never return, so that an uphill cycle can run, that a dose of Si or B limits itself, and that just one layer of a compound film can react in a cycle, and mixes freely. It also assumes that H and a co-reactant's own species don't crowd the precursor's, though in DFT's layers they do. Many windows rest on that, so a note gives rev-vdW-DF2's value with shared crowding where it differs. Each cycle has its own list of steps, whose choice can change a carbon-bearing precursor's growth hundreds of times, and decide whether there is any. A full layer can jam, since a step's products need their whole size in it, which can give a false lack of growth. Growth can be very sensitive to those sizes: making one residue 7% smaller cut one cycle's a hundredfold, and giving fragments that differ only in H their own sizes, in place of one, moved some onsets by over 200 K, in several functionals alike. Growth counts as the film's where it's near its composition, the precursor doesn't go on depositing with its residues, and no one foreign solid stays favoured, with over one atom a nm² of its foreign elements on the face, through all the doses (in unlimited growth, the precursor's) of the last cycle, or of most of the last ones where they swing. One usually is after some dose, so a real film may be impure. Growth doesn't count as self-limited where a longer dose of the precursor, or of a co-reactant with Al or Zn, was found to raise the deposit steeply, to several layers. All four functionals put every checked deposition from a halide, a carbonyl or RuO4 too far uphill, by about half of its enthalpy's mean size, so a lack of growth, or etching, may be false even where they agree. This model missed our pass mark against published processes (70% of each outcome right, and temperatures within 50 K, better than guessing their median and 75% in order). So did an earlier version, whose cases guided its changes. It ran at its own doses, on flat faces, and is fitted to no case, but wasn't built blind to any. Growth counted, self-limited or not, at any temperature that the paper tried, unless one foreign solid stayed favoured. The figures are rev-vdW-DF2's. Its new cases are too few for a pass. Of 6 processes that grew the metal, it grew it in 3, but all of those are just old cases with one more dose. In 6 that grew an oxide or a nitride, it grew no metal, but nothing else either. For 7 precursors, its temperatures of decomposition were a mean 219 K from the published ones (42% of the absolute temperature; +162 K with its sign), or 120 K (23%; +40 K) if their carbon can become graphite, against 85 K for guessing their median. Many of the published ones are only upper bounds, and one is disputed. On the old cases, which are no test of the changes, it grew the metal in 19 of the 24 that did (RPBE in 4, and rev-vdW-DF2 in 2 if every adsorbate crowds every other), and wrongly in 3 of the 11 that didn't. It was off by 78 K (16%; +58 K) in 18 lowest reported temperatures of growth, against 47 K for guessing, and by 267 K (50%; +255 K) in 8 of decomposition, or 126 K (24%; +37 K) with graphite, against 86 K. Temperatures outside 50 to 650 °C count as those ends, and without graphite 9 of the 15 precursors didn't decompose below 650 °C. Most of the processes that grew the metal burn the ligands of Ru, Rh or Ir, and none confirms the model's growth from a chloride, or of a silicide or an aluminide. The model also missed our pass mark on published processes for Co, Cu, Ni, Pt, W and four nitrides, with no silicide or aluminide among them. They were listed beforehand, but the model was then changed after runs on closely related cycles, and a few weren't calculated. In rev-vdW-DF2 it grew the metal in 13 of 15 that did (7 if every adsorbate crowds every other, and 4 in RPBE), though two of those were only a Cu precursor's own decomposition. The count stayed at 13 until more of nitrogen's steps were added, which made it 14, but that came after these results had been seen, so the gain is no test. It grew the metal in just 2 of 12 more that had been set aside as poorer tests. It grew a conducting nitride in 2 of 10 that did, and only from 450 °C. Of 28 that gave an oxide, another nitride or nothing, it wrongly grew the conductor in 11 (4 with that crowding), and nothing in 14. With O₂ or O₃ as the only co-reactant, all 12 processes of Co, Cu, Ni and W really gave oxides, but it gave the metal in 7. It was off by a mean 122 K (23% of the absolute temperature; +89 K with its sign) in 11 lowest reported temperatures of growth, most of all on the nitrides, against 79 K for guessing their median. In 11 temperatures of decomposition, many only bounds and none on Cu or Ni, it was off by 264 K (51%; +264 K), or 135 K (26%; +84 K) with graphite, against 66 K. Those figures count as 650 °C the 2 that didn't grow below that, and the 7 that didn't decompose (1 with graphite)."], "members": [{"member": "Si2Cl6 and then H2", "rev-vdW-DF2": 0.0, "r²SCAN+rVV10": 0.0, "optB88-vdW": 0.0, "RPBE": 0.0}, {"member": "Si2H6", "note": "Near or below the simulated amounts of Si*, DFT's layers rebuild the face or react, so their saturation is unsure, and a real face may go on reacting.", "rev-vdW-DF2": 0.0, "r²SCAN+rVV10": 0.0, "optB88-vdW": 0.0, "RPBE": 0.0}, {"member": "Si3H8", "note": "Near or below the simulated amounts of Si*, DFT's layers rebuild the face or react, so their saturation is unsure, and a real face may go on reacting.", "rev-vdW-DF2": 0.0, "r²SCAN+rVV10": 0.0, "optB88-vdW": 0.0, "RPBE": 0.0}, {"member": "SiCl4 and then H2", "note": "Near or below the simulated amounts of Si*, DFT's layers rebuild the face or react, so their saturation is unsure, and a real face may go on reacting.", "rev-vdW-DF2": 0.0, "r²SCAN+rVV10": 0.0, "optB88-vdW": 0.0, "RPBE": 0.0}, {"member": "SiH2I2", "note": "Near or below the simulated amounts of Si*, DFT's layers rebuild the face or react, so their saturation is unsure, and a real face may go on reacting.", "rev-vdW-DF2": 0.0, "r²SCAN+rVV10": 0.0, "optB88-vdW": 0.0, "RPBE": 0.0}, {"member": "SiH3CH3", "note": "Near or below the simulated amounts of CHC* and Si*, DFT's layers rebuild the face or react, so their saturation is unsure, and a real face may go on reacting.", "rev-vdW-DF2": 0.0, "r²SCAN+rVV10": 0.0, "optB88-vdW": 0.0, "RPBE": 0.0}, {"member": "SiH3Cl", "note": "Near or below the simulated amounts of Si*, DFT's layers rebuild the face or react, so their saturation is unsure, and a real face may go on reacting.", "rev-vdW-DF2": 0.0, "r²SCAN+rVV10": 0.0, "optB88-vdW": 0.0, "RPBE": 0.0}, {"member": "SiH3N(CH3)2", "note": "Near or below the simulated amounts of CHC* and Si*, DFT's layers rebuild the face or react, so their saturation is unsure, and a real face may go on reacting.", "rev-vdW-DF2": 0.0, "r²SCAN+rVV10": 0.0, "optB88-vdW": 0.0, "RPBE": 0.0}, {"member": "SiH4", "note": "Near or below the simulated amounts of Si*, DFT's layers rebuild the face or react, so their saturation is unsure, and a real face may go on reacting.", "rev-vdW-DF2": 0.0, "r²SCAN+rVV10": 0.0, "optB88-vdW": 0.0, "RPBE": 0.0}, {"member": "SiH4 and then H2", "note": "Near or below the simulated amounts of Si*, DFT's layers rebuild the face or react, so their saturation is unsure, and a real face may go on reacting.", "rev-vdW-DF2": 0.0, "r²SCAN+rVV10": 0.0, "optB88-vdW": 0.0, "RPBE": 0.0}, {"member": "SiHCl3 and then H2", "rev-vdW-DF2": 0.0, "r²SCAN+rVV10": 0.0, "optB88-vdW": 0.0, "RPBE": 0.0}], "agreement": {"margin": 25.0, "all methods but RPBE": {"on_each_member's_sign": {"agree": 0, "disagree": 0, "too_close_to_tell": 11}, "on_each_pair's_order": {"agree": 0, "disagree": 0, "too_close_to_tell": 55}}, "all methods": {"on_each_member's_sign": {"agree": 0, "disagree": 0, "too_close_to_tell": 11}, "on_each_pair's_order": {"agree": 0, "disagree": 0, "too_close_to_tell": 55}}, "r²SCAN+rVV10 against rev-vdW-DF2": {"on_each_member's_sign": {"agree": 0, "disagree": 0, "too_close_to_tell": 11}, "on_each_pair's_order": {"agree": 0, "disagree": 0, "too_close_to_tell": 55}, "mean_difference": 0.0, "mean_absolute_difference_as_percent_of_the_mean_size": null, "mean_absolute_difference_in_changes_between_members_as_percent_of_their_mean_size": null}, "optB88-vdW against rev-vdW-DF2": {"on_each_member's_sign": {"agree": 0, "disagree": 0, "too_close_to_tell": 11}, "on_each_pair's_order": {"agree": 0, "disagree": 0, "too_close_to_tell": 55}, "mean_difference": 0.0, "mean_absolute_difference_as_percent_of_the_mean_size": null, "mean_absolute_difference_in_changes_between_members_as_percent_of_their_mean_size": null}, "RPBE against rev-vdW-DF2": {"on_each_member's_sign": {"agree": 0, "disagree": 0, "too_close_to_tell": 11}, "on_each_pair's_order": {"agree": 0, "disagree": 0, "too_close_to_tell": 55}, "mean_difference": 0.0, "mean_absolute_difference_as_percent_of_the_mean_size": null, "mean_absolute_difference_in_changes_between_members_as_percent_of_their_mean_size": null}}}]}